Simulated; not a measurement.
{"film": "amorphous In–Ga oxide (In:Ga = 1:1)", "defect": "one F in place of an O", "series": "F atoms in place of O in amorphous In–Ga oxide (In:Ga = 1:1), from site to site", "method": "Plane-wave PAW DFT in our DFT code, at the one k-point (¼, ¼, ¼) and at the film's own fixed lattice. r²SCAN found the structures, with the middle of a smooth cutoff at 330 eV in the searches and then at 540 eV. HSE06, DD-PBE0 and HISS are single points at those structures, at 510 eV. DD-PBE0 has 1/ε∞ = 0.275 of exact exchange, by the film's calculated ε∞, and HISS is a double range-separated hybrid. An even number of electrons was relaxed without spin, and then tested for a lower magnetic state in r²SCAN, but not in the hybrids. \"HSE06, relaxed\" is no single point, but has each structure converged again in HSE06. At each charge DFT relaxed starting structures about the site. Where a first round of those gave a form of the wanted sort, with an even number of electrons, a learned potential proposed more. The lowest form of that sort was taken, which needn't be the lowest in the cell. Where hops were searched, it then settled, step by step, into any lower minimum that it reaches with its charge kept, either over less than 0.2 eV or, if that minimum is no hop away, by a way no higher than its lowest hop. The film wasn't annealed about it. At +1 it's the ion F⁻ at the chosen O's site, or within 2.5 Å of it. At −1, r²SCAN searched for a form that traps two further electrons on metals, of which one lies within 4.2 Å of that site or of the ion. Where there is none, or the level (+1/−1) lies over the conduction edge, it's a shallow donor as far as this search shows, and any such trap is at most metastable. Its starts had the ion at or beside its site, so that form and level are for an ion that has had no time to diffuse away. Parting into a neutral vacancy and a distant ion is often lower, and is estimated apart, where both were calculated. That adds the vacancy's formation energy to that of the added ion that is its cell's lowest in r²SCAN, with no interaction or barrier. Charge 0 wasn't searched, since all three traps of one electron that we tested gave it to the band in a larger cell. A hop moves the defect by over 1.5 Å, or changes which anions are bonded to each other. It keeps its charge all the way, and in r²SCAN has a barrier back of at least 0.15 eV. Ways on which the charge leaves for a band weren't aimed at, and don't count. A move of under 2.5 Å counts only if the ion both loses a metal and gains one. Changing places with an O was hardly searched. A hop may only cross the void that it's in, and leaving that can take several times as much, so the lowest doesn't show how mobile it is. Its hops were aimed at places between the film's atoms. Most leave its own site vacant, though an O may move in. Those by way of a second vacancy, which may be far lower, weren't searched. A hop's barrier is r²SCAN's highest saddle over the start, with no zero-point energy or correction for images. Where it has several, those within 0.1 eV of that one were tested too, and some lower ones, as where its prefactor is large. Its rate adds the waiting time over any of them that lengthens the wait by a quarter or more in some method. An untested one may still be the slowest. A rate is along that one way, and counts no time in any minimum but the start. A hop's end may fall further. A single hop may be undone, so these aren't the activation energies of diffusion. Climbing-image nudged elastic bands (NEBs) ran towards the likeliest neighbouring minima. A saddle was sought at each hump, and any that converged was relaxed down both sides, until saddles, or NEBs with no hump, joined the two ends, or a few rounds had run. The lowest hops found are given, with each sort of end in turn. Rates are from harmonic transition-state theory with quantum modes and no thermal expansion, times Skodje and Truhlar's tunnelling factor for a parabolic barrier. A prefactor is one saddle's rate divided by exp(−barrier/kT), so it includes the zero-point energy, which the barrier leaves out. Every method's rate has r²SCAN's prefactor, in which any other mode within 15 cm⁻¹ of zero counts as 15. The modes are the whole cell's, at the lower cutoff. Structures and charges are r²SCAN's. A way that was still unjoined after a few rounds of NEBs was dropped, unless those put it under every joined hop, in which case more were run. In, Ga and Zn count as bonded to O, F or N within 2.65, 2.35 and 2.5 Å, and to Cl within 0.35 more. Two anions are bonded within 2.1 Å, or 2.3 with Cl. A metal's count of O leaves out an added O₂. Its bond to O is broken or made if it passes that length by 0.15 Å on both sides.", "film's_making": "The film is modelled by 8 cubic, periodic and stoichiometric cells of 180 atoms, with no surface and no hydrogen of their own. A learned potential cooled each from a melt, at 10 K/ps from 1,900 to 700 K, at no pressure. r²SCAN relaxed the cells to zero pressure, though a cube keeps a shear stress of about 1 GPa, and aged them: it put a vacancy (neutral, and +2) or a proton at each O, or a hydride beside each metal atom, relaxed, undid that and relaxed again, and kept any form that was over 0.04 eV lower with no O–O or metal–metal bond. A wider search can still find lower ones. A sputtered or ALD film isn't made so, and its structure may differ.", "known_errors": "At 14 sites of seven such defects in two compositions, r²SCAN's search was repeated with about twice the starts and paths. Two, of F and Cl in an O's place, found lower starts and hadn't ended. Of the others' 14 lowest barriers, eight stayed within 0.05 eV, and six fell, by 3 to 23%, so a lower hop is often missed. Converged again in cells four times as large, in r²SCAN at the lower cutoff, 13 barriers moved by 0.06 eV (root mean square; 4% of their mean), and one of them by about 20%. Another, which moves 26 atoms, didn't converge there. At the same structures, 94 r²SCAN barriers, none of them O₂'s, differed in VASP by 0.05 eV (root mean square; 4% of their mean), and the oxide ion's by 9%. Against the RPA at the same structures, 131 barriers of F, Cl, N₂ and the oxide ion differed by 8% in r²SCAN, 4% in HSE06, 5% in DD-PBE0 and 14% in HISS (root mean squares, over their mean of 1.3 eV). These defects' prefactors weren't tested, and nor was the harmonic approximation.", "lab_check": "We know of no measured barrier or rate that is surely this defect's, so these values are unchecked.", "cell": {"atoms": "In36 Ga36 O108", "side_Å": 13.2, "film's_density_g/cm³": 6.02}, "site": "cell 3, site 149 (InGa3), an O that was chosen at random, apart from its cell's others", "charges": [{"charge": "+1", "start": {"it_is": "a fluoride ion", "its_anions": [{"atom": "F", "its_metals_(and_how_many_O_each_has)": "Ga at 1.94 Å (4 O), In at 2.16 Å (5 O)", "Bader_charge_e": -0.81}]}, "search": "18 relaxations at neighbouring places, 17 NEBs and 21 saddles, some of which may be the same", "hops": [{"hop": "F moves to another place", "its_move_Å": 3.61, "its_metals": {"kept": "none", "lost": "InGa", "gained": "In2"}, "from_its_site_at_the_start_and_the_end_Å": [0.2, 3.6], "an_O_ends_within_1_Å_of_where_it_was": false, "saddles_on_the_way": 2, "film's_change": {"furthest_move": "F by 3.61 Å", "move_over_0.5_Å": "1 F, 5 O, 2 In and 1 Ga", "bonds_broken": "4 In–O and 1 Ga–O", "bonds_made": "3 In–O and 3 Ga–O"}, "saddle": {"its_unstable_mode_moves_most": "F", "its_anions": [{"atom": "F", "its_metals_(and_how_many_O_each_has)": "In at 2.13 Å (4 O), In at 2.36 Å (5 O)", "Bader_charge_e": -0.79}], "atoms_within_3.5_Å_of_the_moving_F_xyz": "F 0.00 0.00 0.00; In -0.39 0.75 1.95; Ga 2.34 0.24 0.13; In -0.08 -2.28 -0.62; O 1.89 -1.03 -1.31; O 1.70 0.00 1.87; O -0.78 -1.14 -2.25; O -2.19 -0.42 1.70; O -1.94 1.70 -1.19; Ga 0.86 -0.63 -2.86; O -0.15 -2.82 1.40; In -2.61 -0.15 -1.98; O 0.91 2.96 -1.08; O -0.98 2.72 1.82; Ga -1.51 -1.97 2.44", "imaginary_wavenumber_cm⁻¹": 104}, "end": {"it_is": "a fluoride ion", "its_anions": [{"atom": "F", "its_metals_(and_how_many_O_each_has)": "In at 2.12 Å (5 O), In at 2.17 Å (4 O)", "Bader_charge_e": -0.79}]}, "end_over_the_start_eV": {"r²SCAN": 0.78, "HSE06": 0.82, "DD-PBE0": 0.85, "HISS": 1.0, "HSE06, relaxed": 0.81}, "barrier_eV": {"r²SCAN": 1.45, "HSE06": 1.47, "DD-PBE0": 1.49, "HISS": 1.64, "HSE06, relaxed": 1.47}, "barrier's_range_across_methods": {"eV": 0.19, "percent_of_their_mean": 13}, "zero-point_change_eV": 0.0, "rates": {"100 °C": {"prefactor_THz": 1.2, "log10_of_the_rate_per_second": {"r²SCAN": -7.5, "HSE06": -7.8, "DD-PBE0": -8.1, "HISS": -10.1, "HSE06, relaxed": -7.8}, "range_in_decades": 2.6}, "250 °C": {"prefactor_THz": 1.1, "log10_of_the_rate_per_second": {"r²SCAN": -1.9, "HSE06": -2.1, "DD-PBE0": -2.3, "HISS": -3.8, "HSE06, relaxed": -2.1}, "range_in_decades": 1.9}, "400 °C": {"prefactor_THz": 1.1, "log10_of_the_rate_per_second": {"r²SCAN": 1.2, "HSE06": 1.0, "DD-PBE0": 0.9, "HISS": -0.3, "HSE06, relaxed": 1.1}, "range_in_decades": 1.4}}}], "barriers_of_the_other_hops_that_were_found,_in_r²SCAN_at_the_lower_cutoff_eV": [1.56, 1.78, 1.98, 2.02, 2.61]}], "note_on_the_runs": "A run of rough relaxations has up to four, with the time of all and the steps of the longest.", "run_times": ["rough r²SCAN relaxations of a search, in our DFT code, 5 runs (180 atoms): 378 to 2,463 s each on 4 vCPUs (AMD EPYC, Intel Xeon).", "rough r²SCAN bands, with their saddles and descents, in our DFT code, 17 runs (180 atoms): 674 to 6,561 s each on 4 vCPUs (AMD EPYC, Intel Xeon).", "r²SCAN saddle search and single point, in our DFT code (180 atoms): 263 s on 8 vCPUs (AMD EPYC).", "single points in HSE06, DD-PBE0, HISS, with the search for lower states, in our DFT code, 2 runs (180 atoms): 48 to 65 s each on one H100.", "HSE06 saddle search and single point, in our DFT code (180 atoms): 35 s on one H100.", "r²SCAN relaxation and single point, in our DFT code (180 atoms): 244 s on 8 vCPUs (AMD EPYC).", "HSE06 relaxation and single point, in our DFT code (180 atoms): 23 s on one H100.", "the whole cell's rough r²SCAN force constants, by finite differences, in our DFT code, 2 runs (180 atoms): 239 to 250 s each on one H100."]}